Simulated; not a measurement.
{"formula": "Fr2NaScCl6", "space_group": "Fm-3m", "property": "Bader charges", "method": {"name": "r²SCAN+rVV10, with Bader's analysis of the density", "program": "our DFT code", "known_error": "In our tests on over 100 crystals, our DFT code's and VASP's mean charges of an element differed by 0.01 e in the median, and by about 0.3 e at most, in perchlorates, where our DFT code's match a calculation with all the electrons."}, "notes": ["A Bader charge is not an oxidation state: in a salt it's usually smaller, and in an alloy it also counts how the atoms share the space.", "Our own script averages the atoms' charges, and gives any maximum of the density on a bond between two like atoms of a non-metal or metalloid to those atoms.", "The values leave out spin–orbit coupling.", "The remaining notes are on the crystal's structure and ground state.", "Nearly all the compounds of Fr from which the hull is built are copies of like elements' compounds, so a missing competing phase is likelier than usual.", "The gap of a halide in r²SCAN+rVV10 is typically 25 to 35% too narrow, by our tests."], "structure": {"cell": {"a": 10.484}, "sites": [["Fr", "8c", 0.25, 0.25, 0.25], ["Na", "4a", 0, 0, 0], ["Sc", "4b", 0.5, 0.5, 0.5], ["Cl", "24e", 0.2624, 0, 0]], "relaxed_in": "r²SCAN+rVV10", "starting_structure": "a guess, made by putting other elements into another crystal's structure, with its cell estimated from like compounds, by learned potentials and a fit to DFT's volumes"}, "values": {"mean_charges_e": {"Fr": 0.89, "Na": 0.89, "Sc": 2.02, "Cl": -0.78}, "mean_basin_volumes_Å3": {"Fr": 40.1, "Na": 8.9, "Sc": 9.6, "Cl": 31.6}}, "ground_state": {"method": "r²SCAN+rVV10", "program": "our DFT code", "energy_above_hull_meV_per_atom": 0, "magnetic_order": "none"}, "run_times": {"this_property": ["Our DFT code, r²SCAN+rVV10 single point with Bader charges (10 atoms, 5×5×5 k-mesh): 17 s on 4 vCPUs (Intel Xeon)."]}}